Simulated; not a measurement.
{"material": "Fm-3m Co(111) on P-3m1 CaI₂(0001)", "family": "metals on semiconductors and insulators", "design": {"substrate": "CaI2", "film": "Co Fm-3m", "fit": 1}, "method": "One abrupt interface between two stoichiometric slabs in vacuum, at 0 K, with the film strained to the substrate. Indices are on the axes of each space group's standard setting. Each crystal was relaxed beforehand in r²SCAN+rVV10 in VASP. The learned potential PET-MAD ranked its faces and endings, and with D3 chose the arrangement, and but for magnetic metals and some other magnets set the film's thinning and inner displacements and each slab's far face, which DFT holds as they are. r²SCAN+rVV10 in our DFT code (PAW, 480 eV, dipole correction) relaxed up to 6 Å on each side of the interface, and the same atoms of each slab alone, for up to three pairs of endings. The values are those of the pair with the highest work of separation less the cost of its two cuts, which is the potential's less what the bare slabs gain in DFT. Band edges are those of the unstrained bulk crystals in HSE06, plus any spin–orbit shift from r²SCAN in VASP, lined up by the atoms' potentials in each slab's middle, and followed to the interface along any field there.", "check_against_measurements": {"summary": "The barriers were compared with published measurements on 249 pairs, whatever face was measured and with a pair's two barriers related by its measured gap, and were 0.45 eV off for electrons and 0.53 for holes (root mean square), with the largest misses on wide gaps. Their differences between two substrates under one metal beat predicting none, though for electrons only narrowly without the gaps of over 5 eV, but those between two metals on one substrate didn't: they were 0.44 eV off against 0.38, though 70% of those measured at 0.2 eV or more had the right sign. The works were compared with those of 62 pairs, mostly from liquid drops on ceramics or glass and then raised by 28% (the median by which the solid metals' calculated surface energies exceed their liquids' measured surface tensions), and were 0.76 J/m² too high on average, most of all on nitrides, SiC and diamond, and their differences were worse than predicting none (1.04 against 0.54 J/m²). The dipole is unchecked. Where two metals' barriers were calculated to differ by 0.65 eV or more, the measured difference was typically a third of that, so a ranking of metals is the calculation's, and may not hold in real contacts. The 25 electron barriers that were calculated at 0.6 eV or less, with 1.5 eV or more for holes, were 0.5 eV too low on average. About a fifth of the library was added after this comparison: most of its magnets, ordered alloys and semimetals, every crystal of over 24 atoms, and those with Pr, Nd or a noble gas. Eleven electron barriers with those metals, seven of them Cr's, were then 0.77 eV off, or 0.43 without Cr on BN, which was 2.2 eV too low. Three more were stopped unfinished.", "properties": {"electron barrier": {"bar": "missed, with an error in a change of substrate of 0.63 eV, against a bar of 0.40 and 1.31 for predicting no change", "least_change_taken_as_resolved": "0.65 eV"}, "hole barrier": {"bar": "missed, with an error in a change of substrate of 0.80 eV, against a bar of 0.40 and 1.71 for predicting no change", "least_change_taken_as_resolved": "0.8 eV"}}, "failed": {"a barrier's change between two metals on one substrate": "an error of 0.44 eV, against a bar of 0.40 and 0.38 for predicting no change", "work of separation": "an error in a change of 1.04 J/m², against a bar of 0.45 and 0.54 for predicting no change"}}, "known_limit": "Against measurements of liquid metals on crystals with a gap, this method's works of separation did worse than predicting no change. They are those of ideal, clean faces, and can be many times the measured ones, above all on diamond, SiC and nitrides.", "warnings": ["Nothing tests how far the two crystals would react in time, or whether this interface could be grown. Other faces, endings or oxygen contents can give very different values."], "substrate": {"formula": "CaI2", "space_group": "P-3m1", "lattice_lengths_A": [4.473, 4.473, 6.988], "face": "(0001)", "cells_in_the_ending": 1, "outer_planes_before_relaxing": "I, Ca at 1.8 Å", "on_the_relaxed_bare_face": "each element's outermost atom lies at a depth of 0.0 Å for I and 1.8 Å for Ca", "hse06_gap_eV": 4.28, "r2scan_rvv10_gap_without_spin_orbit_coupling_eV": 3.91, "spin_orbit_coupling_included": true, "bare_ionisation_energy_eV": 6.77, "bare_electron_affinity_eV": 2.49}, "film": {"formula": "Co", "space_group": "Fm-3m", "lattice_lengths_A": [3.502, 3.502, 3.502], "face": "(111)", "cells_in_the_ending": 1, "outer_planes_before_relaxing": "Co, Co at 2.0 Å", "note": "The lattice lengths are the unstrained crystal's, and the bare levels the strained film's.", "bare_work_function_eV": 4.94}, "fit": "3 cells of Co(111) on 1 of CaI₂(0001), with [11-2] along [11-20], in 17.3 Å² and 27 atoms; the film is strained by +4.3% and +4.3% in the plane and −4.7% along its normal", "values": {"electron_barrier_eV": 0.88, "hole_barrier_eV": 3.39, "work_of_separation_J_per_m2": 0.31, "shortest_distance_across_A": 2.99, "interface_dipole_eV": 1.57}, "standard_errors": {}, "definitions": {"electron_barrier_eV": "The substrate's conduction edge less the Fermi level.", "hole_barrier_eV": "The Fermi level less the substrate's valence edge.", "work_of_separation_J_per_m2": "The energy to part the interface into two relaxed slabs, with the film still strained.", "shortest_distance_across_A": "The shortest distance between an atom of the substrate and one of the film.", "interface_dipole_eV": "How far joining raises the film's levels against the substrate's, from where a common vacuum level puts them."}, "search": ["the learned potential PET-MAD, with D3's dispersion, relaxed 32 placings, and has a work of separation of 0.61 J/m² for this one", "CaI₂ ends, before relaxing and in one cell of its face, in I, Ca at 1.8 Å", "the potential has no spin, and was given Ni in place of Co", "in the search, ferromagnetic Co kept its bulk's structure throughout"], "other_endings": [], "bonding": "shortest distance across 2.99 Å (Co–I, the film's atom first); contacts within 1.17 times their covalent radii and 0.7 Å of both atoms' shortest: Co–I 17.3 per nm² at 2.99–3.02 Å", "structure": {"cell_A": [[4.473, 0.0, 0.0], [-2.236, 3.873, 0.0], [0.0, 0.0, 43.2]], "symbols": "I Ca I I Ca I I Ca I Co Co Co Co Co Co Co Co Co Co Co Co Co Co Co Co Co Co", "substrate_atoms": 9, "positions_from_the_learned_potential_A": [[2.23, 1.29, 6.97], [2.23, 3.87, 8.74], [-0.0, 2.58, 10.51], [2.24, 1.29, 13.98], [0.0, 0.0, 15.76], [0.0, 2.58, 17.54], [2.25, 1.35, 20.87], [0.01, 0.06, 22.59], [0.01, 2.65, 24.37], [2.23, 1.36, 36.23], [2.97, 0.07, 34.3], [-0.75, 1.36, 32.37], [2.23, 1.36, 30.45], [2.97, 0.07, 28.52], [-0.75, 1.36, 26.59], [-0.01, 2.65, 36.23], [0.74, 1.36, 34.3], [1.48, 2.65, 32.37], [-0.01, 2.65, 30.45], [0.74, 1.36, 28.52], [1.48, 2.65, 26.59], [-0.01, 0.07, 36.23], [-1.5, 2.65, 34.3], [1.48, 0.07, 32.37], [-0.01, 0.07, 30.45], [-1.5, 2.65, 28.52], [1.48, 0.07, 26.59]], "relaxed_positions_A": [[2.23, 1.29, 6.97], [2.23, 3.87, 8.74], [-0.0, 2.58, 10.51], [2.24, 1.29, 13.98], [0.0, 0.0, 15.76], [0.0, 2.58, 17.54], [2.25, 1.35, 20.67], [0.01, 0.06, 22.38], [0.01, 2.65, 24.09], [2.24, 1.38, 36.39], [2.98, 0.08, 34.46], [-0.74, 1.38, 32.54], [2.23, 1.36, 30.57], [2.97, 0.06, 28.57], [-0.76, 1.35, 26.7], [0.0, 2.67, 36.39], [0.75, 1.38, 34.46], [1.49, 2.67, 32.54], [-0.01, 2.65, 30.56], [0.73, 1.35, 28.57], [1.48, 2.64, 26.7], [0.0, 0.08, 36.39], [-1.49, 2.67, 34.46], [1.49, 0.08, 32.54], [-0.0, 0.07, 30.57], [-1.5, 2.64, 28.57], [1.48, 0.05, 26.7]], "largest_force_eV_per_A": 0.042}, "run_times": ["structure search with the learned potential PET-MAD and D3 (27 atoms): 49 s on 16 vCPUs (Intel Xeon).", "r²SCAN+rVV10 potentials and edges of a bulk crystal in our DFT code (3 atoms): 3 s on 16 vCPUs (AMD EPYC).", "HSE06 band edges of a bulk crystal in our DFT code (3 atoms): 5 s on 16 vCPUs (AMD EPYC).", "r²SCAN+rVV10 relaxation of a slab in our DFT code, 3 runs (9 to 27 atoms): 31 to 189 s each on 16 vCPUs (AMD EPYC, Intel Xeon).", "r²SCAN+rVV10 single point of a slab in our DFT code, 3 runs (9 to 27 atoms): 24 to 154 s each on 16 vCPUs (AMD EPYC, Intel Xeon)."]}